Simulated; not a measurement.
{"material": "P4₂/nmc HfO₂(101) on Fm-3m Rb₂Te(111)", "family": "junctions of semiconductors and insulators", "design": {"substrate": "Rb2Te", "film": "HfO2 P4_2/nmc", "fit": 1}, "method": "One abrupt interface between two stoichiometric slabs in vacuum, at 0 K, with the film strained to the substrate. Indices are on the axes of each space group's standard setting. Each crystal was relaxed beforehand in r²SCAN+rVV10 in VASP. The learned potential PET-MAD ranked its faces and endings, and with D3 chose the arrangement, and but for magnetic metals and some other magnets set the film's thinning and inner displacements and each slab's far face, which DFT holds as they are. r²SCAN+rVV10 in our DFT code (PAW, 480 eV, dipole correction) relaxed up to 6 Å on each side of the interface, and the same atoms of each slab alone, for up to three pairs of endings. The values are those of the pair with the highest work of separation less the cost of its two cuts, which is the potential's less what the bare slabs gain in DFT. Band edges are those of the unstrained bulk crystals in HSE06, plus any spin–orbit shift from r²SCAN in VASP, lined up by the atoms' potentials in each slab's middle, and followed to the interface along any field there.", "check_against_measurements": {"summary": "The valence offsets were compared with published measurements on 103 pairs, whatever face was measured, and the conduction offsets on 40, many of them derived from measured gaps. They were 0.91 and 0.93 eV off (root mean square). Half of the valence offsets were within 0.38 eV, but 19 missed by over 1 eV, and the worst by 3.9 eV. Sorted afterwards, those with a face that is said to be made neutral by a partly filled plane, or with a warning of a field, did no better than predicting no change, and those with a gap of over 6 eV were about 1.2 eV off. The work and the dipole are unchecked. About a fifth of the library was added after this comparison: most of its magnets, ordered alloys and semimetals, every crystal of over 24 atoms, and those with Pr, Nd or a noble gas.", "properties": {"valence offset": {"bar": "missed, with a mean error in a change of 0.92 eV, against a bar of 0.35 and 1.76 for predicting no change", "least_change_taken_as_resolved": "0.95 eV"}, "conduction offset": {"bar": "missed, with a mean error in a change of 0.70 eV, against a bar of 0.35 and 1.42 for predicting no change", "least_change_taken_as_resolved": "0.95 eV"}}}, "known_limit": "Our DFT code often warns that a k-mesh, which is shifted off Γ, lacks the crystal's symmetry. For 107 bulk crystals with that warning, the HSE06 gaps were within 0.1 eV of VASP's. Its effect on the slabs is untested.", "warnings": ["Nothing tests how far the two crystals would react in time, or whether this interface could be grown. Other faces, endings or oxygen contents can give very different values."], "substrate": {"formula": "Rb2Te", "space_group": "Fm-3m", "lattice_lengths_A": [8.488, 8.488, 8.488], "face": "(111)", "cells_in_the_ending": 1, "outer_planes_before_relaxing": "Rb, Te at 1.2 Å, Rb at 2.5 Å", "on_the_relaxed_bare_face": "each element's outermost atom lies at a depth of 0.0 Å for Rb and 1.2 Å for Te", "hse06_gap_eV": 2.52, "r2scan_rvv10_gap_without_spin_orbit_coupling_eV": 2.21, "spin_orbit_coupling_included": true, "bare_ionisation_energy_eV": 3.52, "bare_electron_affinity_eV": 0.99}, "film": {"formula": "HfO2", "space_group": "P4_2/nmc", "lattice_lengths_A": [3.564, 3.564, 5.152], "face": "(101)", "cells_in_the_ending": 1, "outer_planes_before_relaxing": "O₂, Hf₂ at 0.9 Å, O₂ at 1.6 Å, O₂ at 3.1 Å", "on_the_relaxed_bare_face": "each element's outermost atom lies at a depth of 0.0 Å for O and 0.8 Å for Hf", "note": "The lattice lengths are the unstrained crystal's, and the bare levels the strained film's.", "hse06_gap_eV": 6.3, "r2scan_rvv10_gap_without_spin_orbit_coupling_eV": 5.16, "spin_orbit_coupling_included": true, "bare_ionisation_energy_eV": 8.24, "bare_electron_affinity_eV": 1.94}, "fit": "3 cells of HfO₂(101) on 2 of Rb₂Te(111), with [10-1] along [10-1], in 62.4 Å² and 150 atoms; the film is strained by −2.8% and −4.2% in the plane and +7.2% along its normal", "values": {"valence_offset_eV": -2.92, "conduction_offset_eV": 0.86, "work_of_separation_J_per_m2": 0.48, "shortest_distance_across_A": 2.87, "interface_dipole_eV": 1.8, "alignment": "straddling (type I), with the lower conduction edge in Rb₂Te and the higher valence edge in Rb₂Te"}, "standard_errors": {}, "definitions": {"valence_offset_eV": "The film's valence edge less the substrate's.", "conduction_offset_eV": "The film's conduction edge less the substrate's.", "work_of_separation_J_per_m2": "The energy to part the interface into two relaxed slabs, with the film still strained.", "shortest_distance_across_A": "The shortest distance between an atom of the substrate and one of the film.", "interface_dipole_eV": "How far joining raises the film's levels against the substrate's, from where a common vacuum level puts them."}, "search": ["the learned potential PET-MAD, with D3's dispersion, relaxed 32 placings, and has a work of separation of 0.52 J/m² for this one", "Rb₂Te ends, before relaxing and in one cell of its face, in Rb, Te at 1.2 Å, Rb at 2.5 Å", "HfO₂ ends, before relaxing and in one cell of its face, in O₂, Hf₂ at 0.9 Å, O₂ at 1.6 Å, O₂ at 3.1 Å"], "other_endings": [], "bonding": "shortest distance across 2.87 Å (O–Rb, the film's atom first); contacts within 1.17 times their covalent radii and 0.7 Å of both atoms' shortest: O–Rb 8.0 per nm² at 2.87–3.12 Å, Hf–Te 1.6 per nm² at 3.10 Å, Hf–Rb 3.2 per nm² at 3.38–3.45 Å", "structure": {"cell_A": [[6.002, 0.0, 0.0], [0.0, 10.396, 0.0], [0.0, 0.0, 53.76]], "symbols": "Rb Te Rb Rb Te Rb Rb Te Rb Rb Te Rb Rb Te Rb Rb Te Rb Rb Te Rb Rb Te Rb O O Hf Hf O O O O Hf Hf O O O O Hf Hf O O O O Hf Hf O O O O Hf Hf O O O O Hf Hf O O O O Hf Hf O O O O Hf Hf O O O O Hf Hf O O O O Hf Hf O O O O Hf Hf O O O O Hf Hf O O O O Hf Hf O O O O Hf Hf O O O O Hf Hf O O O O Hf Hf O O O O Hf Hf O O O O Hf Hf O O O O Hf Hf O O O O Hf Hf O O O O Hf Hf O O", "substrate_atoms": 24, "positions_from_the_learned_potential_A": [[6.0, 3.47, 6.89], [6.0, 0.0, 8.07], [3.01, 1.74, 9.34], [0.0, 0.0, 11.77], [3.0, 1.73, 13.0], [0.0, 3.47, 14.22], [3.0, 1.73, 16.67], [0.0, 3.47, 17.9], [0.0, 0.0, 19.12], [0.06, 3.49, 21.89], [5.83, 0.01, 22.48], [2.75, 1.48, 23.77], [3.0, 8.67, 6.89], [3.0, 5.2, 8.07], [0.0, 6.94, 9.34], [3.0, 5.2, 11.77], [0.0, 6.93, 13.0], [3.0, 8.66, 14.22], [0.0, 6.93, 16.67], [3.0, 8.66, 17.9], [3.0, 5.2, 19.12], [2.94, 8.6, 21.59], [3.17, 5.16, 23.21], [0.16, 7.16, 23.77], [1.94, 1.62, 46.87], [4.63, 10.29, 46.64], [0.78, 10.3, 46.05], [3.78, 1.63, 45.83], [5.95, 1.63, 45.29], [2.54, 10.29, 44.98], [3.91, 1.63, 43.73], [0.46, 10.29, 43.35], [2.62, 10.29, 42.92], [5.68, 1.63, 42.6], [1.85, 1.63, 42.16], [4.38, 10.29, 41.8], [5.76, 1.63, 40.52], [2.32, 10.3, 40.19], [4.48, 10.29, 39.73], [1.56, 1.63, 39.43], [3.71, 1.63, 38.98], [0.28, 10.3, 38.64], [1.7, 1.63, 37.38], [4.26, 10.3, 37.04], [0.42, 10.29, 36.59], [3.5, 1.63, 36.28], [5.66, 1.63, 35.84], [2.22, 10.3, 35.5], [3.64, 1.63, 34.23], [0.2, 10.3, 33.9], [2.36, 10.29, 33.44], [5.45, 1.63, 33.14], [1.6, 1.63, 32.69], [4.16, 10.3, 32.35], [5.51, 1.62, 31.04], [2.18, 10.3, 30.64], [4.27, 10.28, 30.18], [1.28, 1.64, 29.99], [3.52, 1.72, 29.35], [0.09, 10.29, 29.18], [1.34, 1.66, 27.96], [4.04, 10.28, 27.77], [0.22, 10.29, 27.06], [3.25, 1.71, 27.18], [5.28, 1.62, 26.3], [2.08, 10.28, 26.15], [1.94, 5.09, 46.87], [4.63, 3.36, 46.64], [0.78, 3.37, 46.05], [3.78, 5.09, 45.83], [5.95, 5.1, 45.29], [2.54, 3.36, 44.98], [3.91, 5.09, 43.73], [0.46, 3.36, 43.35], [2.62, 3.36, 42.92], [5.68, 5.09, 42.6], [1.85, 5.09, 42.16], [4.38, 3.36, 41.8], [5.76, 5.09, 40.52], [2.32, 3.37, 40.19], [4.48, 3.36, 39.73], [1.56, 5.1, 39.43], [3.71, 5.09, 38.98], [0.28, 3.37, 38.64], [1.7, 5.09, 37.38], [4.26, 3.37, 37.04], [0.42, 3.36, 36.59], [3.5, 5.1, 36.28], [5.66, 5.09, 35.84], [2.22, 3.37, 35.5], [3.64, 5.09, 34.23], [0.2, 3.37, 33.9], [2.36, 3.36, 33.44], [5.45, 5.1, 33.14], [1.6, 5.09, 32.69], [4.16, 3.37, 32.35], [5.57, 5.09, 31.08], [2.09, 3.34, 30.72], [4.27, 3.41, 30.31], [1.34, 5.09, 29.88], [3.45, 5.1, 29.62], [0.02, 3.43, 29.14], [1.48, 5.1, 27.78], [4.04, 3.57, 27.45], [0.18, 3.41, 27.03], [3.16, 5.11, 26.32], [5.47, 5.11, 26.04], [2.02, 3.21, 26.0], [1.94, 8.55, 46.87], [4.63, 6.83, 46.64], [0.78, 6.83, 46.05], [3.78, 8.56, 45.83], [5.95, 8.56, 45.29], [2.54, 6.82, 44.98], [3.91, 8.56, 43.73], [0.46, 6.83, 43.35], [2.62, 6.83, 42.92], [5.68, 8.56, 42.6], [1.85, 8.56, 42.16], [4.38, 6.83, 41.8], [5.76, 8.56, 40.52], [2.32, 6.83, 40.19], [4.48, 6.83, 39.73], [1.56, 8.56, 39.43], [3.71, 8.56, 38.98], [0.28, 6.83, 38.64], [1.7, 8.56, 37.38], [4.26, 6.83, 37.04], [0.42, 6.83, 36.59], [3.5, 8.56, 36.28], [5.66, 8.56, 35.84], [2.22, 6.83, 35.5], [3.64, 8.56, 34.23], [0.2, 6.83, 33.9], [2.36, 6.83, 33.44], [5.45, 8.56, 33.14], [1.6, 8.56, 32.69], [4.16, 6.83, 32.35], [5.51, 8.58, 31.05], [2.07, 6.84, 30.73], [4.25, 6.79, 30.32], [1.3, 8.56, 29.99], [3.51, 8.48, 29.37], [0.01, 6.76, 29.17], [1.35, 8.52, 27.97], [4.03, 6.66, 27.43], [0.17, 6.78, 27.1], [3.21, 8.52, 27.07], [5.31, 8.57, 26.29], [1.96, 6.96, 26.0]], "relaxed_positions_A": [[6.0, 3.47, 6.89], [6.0, 0.0, 8.07], [3.01, 1.74, 9.34], [0.0, 0.0, 11.77], [3.0, 1.73, 13.0], [0.0, 3.47, 14.22], [3.0, 1.73, 16.67], [0.0, 3.47, 17.9], [0.0, 0.0, 19.12], [0.07, 3.46, 21.77], [5.84, -0.02, 22.56], [2.79, 1.48, 23.76], [3.0, 8.67, 6.89], [3.0, 5.2, 8.07], [0.0, 6.94, 9.34], [3.0, 5.2, 11.77], [0.0, 6.93, 13.0], [3.0, 8.66, 14.22], [0.0, 6.93, 16.67], [3.0, 8.66, 17.9], [3.0, 5.2, 19.12], [2.94, 8.6, 21.56], [3.19, 5.13, 23.23], [0.19, 7.09, 23.74], [1.93, 1.63, 46.86], [4.62, 10.3, 46.64], [0.77, 10.31, 46.04], [3.77, 1.63, 45.82], [5.94, 1.64, 45.28], [2.53, 10.3, 44.97], [3.9, 1.63, 43.72], [0.44, 10.3, 43.34], [2.6, 10.3, 42.91], [5.67, 1.63, 42.59], [1.83, 1.64, 42.15], [4.37, 10.3, 41.79], [5.75, 1.63, 40.51], [2.31, 10.3, 40.18], [4.47, 10.3, 39.72], [1.55, 1.64, 39.42], [3.7, 1.63, 38.97], [0.27, 10.3, 38.63], [1.69, 1.63, 37.37], [4.25, 10.3, 37.03], [0.41, 10.3, 36.58], [3.49, 1.64, 36.28], [5.65, 1.63, 35.83], [2.21, 10.3, 35.49], [3.63, 1.63, 34.22], [0.19, 10.3, 33.89], [2.35, 10.3, 33.43], [5.44, 1.64, 33.13], [1.59, 1.63, 32.68], [4.15, 10.3, 32.34], [5.51, 1.63, 31.05], [2.17, 10.31, 30.64], [4.27, 10.29, 30.16], [1.28, 1.65, 29.98], [3.51, 1.72, 29.36], [0.08, 10.3, 29.17], [1.34, 1.67, 27.96], [4.03, 10.28, 27.78], [0.22, 10.3, 27.04], [3.24, 1.71, 27.17], [5.27, 1.63, 26.33], [2.08, 10.3, 26.15], [1.93, 5.1, 46.86], [4.62, 3.37, 46.64], [0.77, 3.38, 46.04], [3.77, 5.1, 45.82], [5.94, 5.1, 45.28], [2.53, 3.37, 44.97], [3.9, 5.1, 43.72], [0.44, 3.37, 43.34], [2.6, 3.37, 42.91], [5.67, 5.1, 42.59], [1.83, 5.1, 42.15], [4.37, 3.37, 41.79], [5.75, 5.1, 40.51], [2.31, 3.37, 40.18], [4.47, 3.37, 39.72], [1.55, 5.1, 39.42], [3.7, 5.1, 38.97], [0.27, 3.37, 38.63], [1.69, 5.1, 37.37], [4.25, 3.37, 37.03], [0.41, 3.37, 36.58], [3.49, 5.1, 36.28], [5.65, 5.1, 35.83], [2.21, 3.37, 35.49], [3.63, 5.1, 34.22], [0.19, 3.37, 33.89], [2.35, 3.37, 33.43], [5.44, 5.1, 33.13], [1.59, 5.1, 32.68], [4.15, 3.37, 32.34], [5.56, 5.09, 31.08], [2.08, 3.35, 30.72], [4.26, 3.42, 30.29], [1.33, 5.09, 29.88], [3.44, 5.11, 29.62], [0.02, 3.43, 29.14], [1.47, 5.1, 27.79], [4.03, 3.57, 27.47], [0.18, 3.42, 27.03], [3.16, 5.11, 26.32], [5.46, 5.12, 26.05], [2.01, 3.23, 26.0], [1.93, 8.56, 46.86], [4.62, 6.83, 46.64], [0.77, 6.84, 46.04], [3.77, 8.56, 45.82], [5.94, 8.57, 45.28], [2.53, 6.83, 44.97], [3.9, 8.57, 43.72], [0.44, 6.83, 43.34], [2.6, 6.83, 42.91], [5.67, 8.57, 42.59], [1.83, 8.57, 42.15], [4.37, 6.83, 41.79], [5.75, 8.56, 40.51], [2.31, 6.84, 40.18], [4.47, 6.83, 39.72], [1.55, 8.57, 39.42], [3.7, 8.56, 38.97], [0.27, 6.84, 38.63], [1.69, 8.56, 37.37], [4.25, 6.84, 37.03], [0.41, 6.83, 36.58], [3.49, 8.57, 36.28], [5.65, 8.56, 35.83], [2.21, 6.84, 35.49], [3.63, 8.56, 34.22], [0.19, 6.84, 33.89], [2.35, 6.83, 33.43], [5.44, 8.57, 33.13], [1.59, 8.56, 32.68], [4.15, 6.84, 32.34], [5.51, 8.59, 31.05], [2.07, 6.85, 30.73], [4.24, 6.8, 30.3], [1.3, 8.56, 29.98], [3.49, 8.49, 29.38], [0.01, 6.77, 29.17], [1.35, 8.52, 27.96], [4.01, 6.67, 27.45], [0.16, 6.79, 27.1], [3.2, 8.52, 27.05], [5.3, 8.57, 26.3], [1.96, 6.96, 26.0]], "largest_force_eV_per_A": 0.061}, "run_times": ["structure search with the learned potential PET-MAD and D3 (150 atoms): 280 s on 16 vCPUs (Intel Xeon).", "r²SCAN+rVV10 potentials and edges of a bulk crystal in our DFT code, 2 runs (3 to 6 atoms): 4 s each on 16 vCPUs (AMD EPYC).", "HSE06 band edges of a bulk crystal in our DFT code, 2 runs (3 to 6 atoms): 5 to 7 s each on 16 vCPUs (AMD EPYC).", "r²SCAN+rVV10 relaxation of a slab in our DFT code, 3 runs (24 to 150 atoms): 19 to 842 s each on 16 vCPUs (AMD EPYC, Intel Xeon).", "r²SCAN+rVV10 single point of a slab in our DFT code, 3 runs (24 to 150 atoms): 22 to 217 s each on 16 vCPUs (Intel Xeon)."]}